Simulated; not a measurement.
{"formula": "Ba4ScIr3O12", "space_group": "R-3m", "property": "magnetic ground state among collinear orders", "method": {"name": "r²SCAN", "program": "The DFT code, and the DFT code for spin–orbit coupling, in r²SCAN's locally collinear form", "known_error": "On oxides and halides that come out as metals without a U in our tests, it told rightly whether a magnet has a net moment or is an antiferromagnet in 25 of 44, and gave moments to 32 of 38 that have no magnetic order. Its competing phases and elements may have used any of our builds. Put on one zero, their energies agreed within 0.13 meV per atom in nine of ten, but about one magnetic run in fifty ended in another state."}, "notes": ["The moments are spins alone, and a site's is that within a sphere whose radius is about 0.4 of its atom's shortest bond. That holds only a third to three quarters of a 4d or 5d ion's spin.", "A label such as Ir2 counts that element's sites, in the structure's order.", "The values with spin–orbit coupling rest on a further run, with no atom moved and the spins started along c. All the others leave it out.", "Without a U, r²SCAN can turn an insulating oxide or halide with moments into a metal.", "The magnetic orders were compared without spin–orbit coupling, which is strong on Ir, and can change which is lowest.", "r²SCAN can give a metal moments that are too large, or that the real one lacks, and can choose the wrong order."], "caution": "Some of these results are doubtful; see the notes after them.", "values": {"magnetic_order": "antiferromagnetic", "kind_of_order_is_decided_in_this_method": true, "net_moment_μB_per_formula_unit": 0.0, "site_moments_μB": {"Ir2": [0.45, -0.45], "O1": [0.05, -0.05], "O2": [0.1, -0.1]}, "with_spin_orbit": {"sizes_of_spin_moments_μB": {"Ir": {"from": 0.0, "to": 0.44}}}, "without_it_on_the_same_k_points": {"sizes_of_spin_moments_μB": {"Ir": {"from": 0.0, "to": 0.45}}}, "list_of_orders": [{"order": "the ground state's order (spins opposed in all of the Ir2–Ir2 pairs at 5.05 Å and none at 5.65 Å)", "energy_meV_per_magnetic_atom": -7.8}, {"order": "spins opposed in all of the Ir2–Ir2 pairs at 5.05 Å and all at 5.65 Å", "energy_meV_per_magnetic_atom": -3.1}, {"order": "parallel spins", "energy_meV_per_magnetic_atom": 0}, {"order": "spins opposed in none of the Ir2–Ir2 pairs at 5.05 Å and 1/3 at 5.65 Å (0.3 μB on Ir)", "energy_meV_per_magnetic_atom": 2.5}]}, "structure": {"cell": {"a": 5.798, "c": 28.837}, "sites": [["Ba", "6c", 0, 0, 0.1265], ["Ba", "6c", 0, 0, 0.2889], ["Sc", "3a", 0, 0, 0], ["Ir", "3b", 0, 0, 0.5], ["Ir", "6c", 0, 0, 0.4122], ["O", "18h", 0.1579, 0.8421, 0.4566], ["O", "18h", 0.1621, 0.8379, 0.6256]], "relaxed_in": "r²SCAN", "starting_structure": "a guess, made by putting other elements into another crystal's structure, and relaxing or resizing it with learned potentials"}, "ground_state": {"method": "r²SCAN", "program": "The DFT code, and the DFT code for spin–orbit coupling, in r²SCAN's locally collinear form", "energy_above_hull_meV_per_atom": 0}, "notes_on_the_results": {"notes": ["By their coarse meshes of k-points, the list's energies can be several meV off.", "Spins are opposed in all of the Ir2–Ir2 pairs at 5.06 Å and in none at 5.65 Å. The spins form (001) layers 4.5 to 5.1 Å apart, two up and two down.", "This is the lowest state found from 14 collinear starts. The list's distances and energies, per magnetic atom, are from rougher runs with fewer k-points, on the structure relaxed from parallel spins. With the two compared states relaxed and with the full k-points, this state lies 7.9 meV per magnetic atom below parallel spins. The list leaves out further states, from +7.6 up. The atoms that count as magnetic here are 2/3 of the Ir.", "The Ir ions lie on a symmetry axis and, by a rough count from the net moment, may have their d level partly filled. Uniform strains that split it led to no clearly lower state, but no run started from a Jahn–Teller distortion that alternates from ion to ion. So r²SCAN could have missed a gap that needs such a distortion, or an order of the orbitals or charges.", "With spin–orbit coupling, Ir's spin density can point many ways within each atom, and r²SCAN has no unique form for that. The run with it takes the locally collinear form, which follows the spin's direction at each point. The gap and Ir's spin can depend strongly on that choice, and on the code. The projected form, which is the DFT code's default and takes only the spin along one axis, tends to give narrower gaps, and the multicollinear form wider ones. None is known to be the most accurate.", "The integral of the spin density's size, whatever its direction, is 2.33 μB per formula unit with the coupling and 2.43 without it."]}}